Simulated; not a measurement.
{"title": "Diffusion of Be through TaC, as an interstitial", "series": ["Be in conducting carbides, between the sites", "Guests in TaC, between the sites"], "method": "Plane-wave PAW DFT in our DFT code, in a neutral periodic cell of the ideal crystal, of fixed size, at 0 K, with no zero-point energy or spin–orbit coupling. The learned potential PET-OMat-S 1.0 proposed starting structures, and gives none of the values. r²SCAN relaxed them with quicker settings: a 2×2×2 k-mesh, a smearing of 0.2 eV, coarser grids, larger cores for a host's late metals, and plane waves that fade out around 390 eV. r²SCAN's energies are single points at those structures, on a 5×5×5 mesh (interpolated from a coarser one) with that cutoff at 390 eV and a search for lower electronic and magnetic states, and are extrapolated from a smearing of 0.1 eV to none. PBEsol, RPBE and optB86b-vdW gave single points on the coarse mesh, with spin only where r²SCAN has moments and with those structures stretched to each one's own lattice, and take r²SCAN's correction for the mesh. Tantalum has 13 valence electrons.", "search": "The potential found 8 forms and tried 34 paths between them. r²SCAN then made 9 relaxations, screened the saddles that could matter by single points, and made 1 climbing-image elastic band, from bent starts. No saddle's vibrations were calculated. The search lets the guest push out a host atom that stays near, but adds no other defect to the ideal crystal. This is diffusion through the perfect lattice, while in a real film grain boundaries are often much faster.", "definitions": "The migration barrier is the highest saddle of the lowest path found on which the guest can travel without end, over the defect's lowest form. The highest saddle over the guest's own element is the solution energy plus the barrier. The guest comes from hexagonal close-packed Be. The host's formation energy takes its carbon from diamond. A relaxation volume is by how much the defect would swell a free crystal, and directions are on the conventional cell's three axes.", "known_errors": "Interstitials' barriers in compounds haven't been checked against measurements. In tests, a final mesh 1.6 times as dense moved 9 barriers by 0.01 eV on average (0.4% of their size, and 0.03 eV at most), and 21 vacancies' formation energies by 0.03 eV on average (1.4% of their size, and 0.13 eV at most). Cells of twice the size moved 14 barriers by 0.09 eV on average (3.0% of their size, and 0.39 eV at most), and 12 vacancies' formation energies by 0.07 eV on average (2.3% of their size, and 0.29 eV at most). VASP in our DFT code's place moved 7 barriers by 0.01 eV on average (0.3% of their size, and 0.02 eV at most), and 4 vacancies' formation energies by 0.01 eV on average (0.3% of their size, and 0.02 eV at most). The search can miss a lower path or form. Of 53 routes that a test searched again, twice as hard and with other potentials, 4 ended with a saddle or a resting form over 0.1 eV lower, and 2 with one that much higher, by up to 23% of the barrier. ", "host": {"name": "TaC", "structure": "rock salt", "space_group": "Fm-3m (225)", "r²SCAN lattice constants, Å": [4.462, 4.462, 4.462], "r²SCAN bulk modulus, GPa": 336, "supercell": "128 sites, at least 12.62 Å from their images", "formation energy, eV per atom": {"r²SCAN": -0.74, "PBEsol": -0.68, "RPBE": -0.65, "optB86b-vdW": -0.7}, "r²SCAN mean Bader charges, e": {"Ta": 2.01, "C": -2.01}, "r²SCAN chemical potentials, in eV from the pure elements'": {"Ta-rich (where C vacancies cost nothing)": {"Ta": -0.85, "C": -0.63}, "C-rich": {"Ta": -1.48, "C": 0.0}}}, "values": {"migration barrier, eV": {"r²SCAN": 2.22, "PBEsol": 2.36, "RPBE": 2.18, "optB86b-vdW": 2.24}, "solution energy, eV": {"r²SCAN": 3.64, "PBEsol": 3.49, "RPBE": 3.49, "optB86b-vdW": 3.48}, "highest saddle over the guest's own element, eV": {"r²SCAN": 5.86, "PBEsol": 5.85, "RPBE": 5.67, "optB86b-vdW": 5.71}, "directions": "That barrier is for travel in all three dimensions.", "agreement": "r²SCAN, PBEsol, RPBE and optB86b-vdW put the migration barrier from 2.18 to 2.36 eV, a spread of 8% of r²SCAN's value."}, "rates": {"about": "Each is log₁₀ of a rate in s⁻¹, as ν exp(−E/kT) with that functional's energy. ν is 15 THz, the frequency in a sine-shaped well of the limiting hop's r²SCAN height, length and mass. That leaves out the entropy and the number of equivalent hops, which can add two or more decades, and an error of 0.1 eV is 0.75 decades at 400 °C.", "one interstitial's passages over the highest saddle": {"100 °C": {"r²SCAN": -16.8, "PBEsol": -18.7, "RPBE": -16.2, "optB86b-vdW": -17.0}, "400 °C": {"r²SCAN": -3.4, "PBEsol": -4.5, "RPBE": -3.1, "optB86b-vdW": -3.6}, "800 °C": {"r²SCAN": 2.8, "PBEsol": 2.1, "RPBE": 3.0, "optB86b-vdW": 2.7}}}, "the lowest form, in r²SCAN": {"form": "The guest lies off the sites, 1.93 Å from the nearest.", "guest's nearest atoms' distances, Å": {"C": [1.83, 1.83, 1.83, 1.83], "Ta": [2.22, 2.22, 2.22, 2.22]}, "guest's Bader charge, e": 1.57, "guest's Bader volume, Å³": 1.4, "guest's moment, μB": 0.0, "relaxation volume, Å³": 8.3, "atoms around the guest (x y z from it, Å)": "C -1.06 -1.06 -1.06; C 1.06 1.06 -1.06; C 1.06 -1.06 1.06; C -1.06 1.06 1.06; Ta 1.28 -1.28 -1.28; Ta -1.28 1.28 -1.28; Ta -1.28 -1.28 1.28; Ta 1.28 1.28 1.28"}, "the highest saddle, in r²SCAN": {"on a hop in which": "the guest moves 2.23 Å", "guest's nearest atoms' distances, Å": {"C": [1.62, 1.62], "Ta": [2.04, 2.05]}, "guest's Bader charge, e": 1.55, "guest's Bader volume, Å³": 1.6, "guest's moment, μB": 0.0, "relaxation volume, Å³": 11.0, "atoms around the guest (x y z from it, Å)": "C 1.14 0.00 -1.15; C -1.15 0.00 1.14; Ta 1.44 0.00 1.45; Ta -1.45 0.00 -1.45; Ta 1.11 2.23 -1.12; Ta -1.12 2.23 1.11; Ta 1.11 -2.23 -1.12; Ta -1.12 -2.23 1.11; C 1.14 2.21 1.14; C 1.14 -2.21 1.14; C -1.14 -2.21 -1.14; C -1.15 2.21 -1.15"}, "path": {"about": "Energies here are r²SCAN's with the quicker settings, over form A, which is the lowest with the final ones. These hops can be repeated without end, and each round advances the guest by 2.23 Å along [0 1 0] on average.", "forms": {"A": {"energy, eV": 0.0, "form": "The guest lies off the sites, 1.93 Å from the nearest."}}, "hops": [{"from": "A", "to": "A", "in which": "the guest moves 2.23 Å", "top, eV": 2.21}]}, "run_times": ["r²SCAN relaxation of the perfect supercell, in our DFT code (128 atoms): 65 s on 16 vCPUs (AMD EPYC).", "r²SCAN single points at the full cutoff, on the fine mesh with a search for lower electronic states, and on the coarse mesh, in our DFT code (128 atoms): 639 s on 16 vCPUs (AMD EPYC).", "single points in PBEsol, RPBE, optB86b-vdW, in our DFT code (128 atoms): 100 s on 8 vCPUs (AMD EPYC).", "relaxations of a reference crystal or molecule in each functional, in our DFT code, 8 runs (1 to 8 atoms): 4 to 12 s each on 8 vCPUs (AMD EPYC).", "a search for forms and paths with the learned potential PET-OMat-S 1.0, which only proposes structures (129 atoms): 585 s on 8 vCPUs (AMD EPYC).", "a stretch of the search for the lowest path, which is many r²SCAN relaxations and elastic bands, in our DFT code (129 atoms): 57 s on one H100.", "r²SCAN single points at the full cutoff, on the fine mesh with a search for lower electronic states, and on the coarse mesh, in our DFT code, 2 runs (129 atoms): 30 to 35 s each on one H100.", "single points in PBEsol, RPBE, optB86b-vdW, in our DFT code (129 atoms): 17 s on one H100."]}